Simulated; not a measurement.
{"formula": "La4VOSe6", "space_group": "P6_3mc", "property": "Bader charges", "method": {"name": "r²SCAN, with Bader's analysis of the density", "program": "our DFT code", "known_error": "In our tests on over 100 crystals, our DFT code's and VASP's mean charges of an element differed by 0.01 e in the median, and by about 0.3 e at most, in perchlorates, where our DFT code's match a calculation with all the electrons."}, "notes": ["A Bader charge is not an oxidation state: in a salt it's usually smaller, and in an alloy it also counts how the atoms share the space.", "Our own script averages the atoms' charges, and gives any maximum of the density on a bond between two like atoms of a non-metal or metalloid to those atoms.", "The remaining notes are on the crystal's structure and ground state.", "r²SCAN can choose the wrong magnetic order, or give one to a crystal that really has none."], "caution": "The crystal's structure or ground state is in some doubt; see the notes after the results.", "structure": {"cell": {"a": 9.794, "c": 7.067}, "sites": [["La", "2b", "1/3", "2/3", 0], ["La", "6c", 0.1992, 0.8008, 0.4525], ["V", "2a", 0, 0, 0.3021], ["O", "2b", "1/3", "2/3", 0.335], ["Se", "6c", 0.1207, 0.8793, 0.0565], ["Se", "6c", 0.4704, 0.5296, 0.739]], "relaxed_in": "r²SCAN", "starting_structure": "a guess, made by putting other elements into another crystal's structure, and relaxing or resizing it with learned potentials"}, "values": {"mean_charges_e": {"La": 1.9, "V": 1.19, "O": -1.38, "Se": -1.23}, "mean_basin_volumes_Å3": {"La": 20.9, "V": 12.5, "O": 13.7, "Se": 30.6}}, "ground_state": {"method": "r²SCAN", "program": "our DFT code", "energy_above_hull_meV_per_atom": 0, "magnetic_order": "antiferromagnetic"}, "notes_on_the_results": {"notes": ["The remaining notes are on the crystal's structure and ground state.", "Without a U, the gap in r²SCAN of a compound with moments on an open d shell can be several times too narrow."]}, "run_times": {"this_property": ["Our DFT code, r²SCAN single point with Bader charges (48 atoms, 36 k-points, spin-polarised): 5.9 min on 16 vCPUs (AMD EPYC)."]}}